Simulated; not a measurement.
{"formula": "PbZr3O8", "space_group": "I-42m", "property": "orbital make-up of the electronic states", "method": {"name": "r²SCAN, with Löwdin's projections of the states", "program": "our DFT code", "known_error": "In our tests on 61 crystals, our DFT code and VASP agreed within 0.05 eV on a centre and 1 point on a share nine times in ten, but another choice of orbitals often changes a share by 10 to 60% of itself, and typically moves a centre by 0.1 eV, or by 0.3 for an early metal's d and 0.7 for a metal's p."}, "notes": ["Our DFT code projects the states on free atoms' orbitals, made orthogonal by Löwdin's method, and our own script averages over energy, so counts and shares are approximate.", "A shell's centre is the mean energy of the middle 80% of its filled states, over all its element's atoms, and its marks are the means around their 10% and 90% points. Its count includes its share of the bonds, so a formally empty shell has one too.", "What a shell has below the lowest energy that is counted, as in the 2s bands of N, O and F, is left out, so its count can be short.", "Energies are from the valence-band top, and states are counted down to −12 eV, or −17 for Pb 6s. A shell may have gaps between its marks, so its centre is a mean and needn't be a level. Weight in a distant band can pull a mark far out, and the centre too.", "The shares of the highest filled and the lowest empty state are means over any states that are degenerate with them. Those within 0.3 eV can differ, since a flatter band nearby can outweigh that state.", "The rest of the states lies in shells that aren't named, such as most elements' outer s, or in no orbital, as between the atoms. Most metals' empty p shells aren't projected on, so their neighbours' counts and shares take in part of that weight.", "These states are calculated without spin–orbit coupling, which would split Pb 6p.", "The remaining notes are on the crystal's structure and ground state.", "The gap in r²SCAN is typically 20 to 30% too narrow, by our tests."], "values": {"filled_shells": {"Pb 6s": {"electrons_per_atom": 0.9, "centre_eV": -6.75, "lower_mark_eV": -7.1, "upper_mark_eV": -4.0}, "Pb 6p": {"electrons_per_atom": 0.9, "centre_eV": -3.47, "lower_mark_eV": -4.6, "upper_mark_eV": -1.2}, "Zr 4d": {"electrons_per_atom": 1.7, "centre_eV": -2.87, "lower_mark_eV": -4.4, "upper_mark_eV": -0.9}, "O 2p": {"electrons_per_atom": 4.9, "centre_eV": -2.0, "lower_mark_eV": -4.1, "upper_mark_eV": -0.4}}, "shares_within_0.3_eV_of_the_valence_band_top_percent": {"O 2p": 95, "Zr 4d": 3, "the rest": 2}, "shares_within_0.3_eV_of_the_conduction_band_bottom_percent": {"O 2p": 39, "Pb 6s": 36, "Zr 4d": 13, "the rest": 12}, "shares_of_the_highest_filled_state_percent": {"O 2p": 95, "Zr 4d": 2, "the rest": 3}, "shares_of_the_lowest_empty_state_percent": {"O 2p": 38, "Pb 6s": 34, "Zr 4d": 11, "the rest": 17}}, "structure": {"cell": {"a": 5.143, "c": 10.653}, "sites": [["Pb", "2a", 0, 0, 0], ["Zr", "2b", 0, 0, 0.5], ["Zr", "4d", 0, 0.5, 0.25], ["O", "8i", 0.2284, 0.2284, 0.3429], ["O", "8i", 0.2474, 0.2474, 0.0982]], "relaxed_in": "r²SCAN", "starting_structure": "a guess, made by putting other elements into another crystal's structure, and relaxing or resizing it with learned potentials"}, "ground_state": {"method": "r²SCAN", "program": "our DFT code", "energy_above_hull_meV_per_atom": 45, "magnetic_order": "none"}, "run_times": {"this_property": ["Our DFT code, r²SCAN single point with density of states (12 atoms, 6×6×6 k-mesh, 12×12×12 k-mesh for the density of states): 14 s on 16 vCPUs (AMD EPYC)."]}}